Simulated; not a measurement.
{"film": "amorphous In–Ga oxide (In:Ga = 2:1)", "defect": "one Cl in place of an O", "series": "Cl atoms in place of O in amorphous In–Ga oxide (In:Ga = 2:1), from site to site", "method": "Plane-wave PAW DFT in our DFT code, at the one k-point (¼, ¼, ¼) and at the film's own fixed lattice. r²SCAN found the structures, with the middle of a smooth cutoff at 330 eV in the searches and then at 540 eV. HSE06, DD-PBE0 and HISS are single points at those structures, at 510 eV. DD-PBE0 has 1/ε∞ = 0.259 of exact exchange, by the film's calculated ε∞, and HISS is a double range-separated hybrid. An even number of electrons was relaxed without spin, and then tested for a lower magnetic state in r²SCAN, but not in the hybrids. \"HSE06, relaxed\" is no single point, but has each structure converged again in HSE06. At each charge DFT relaxed starting structures about the site. Where a first round of those gave a form of the wanted sort, with an even number of electrons, a learned potential proposed more. The lowest form of that sort was taken, which needn't be the lowest in the cell. Where hops were searched, it then settled, step by step, into any lower minimum that it reaches with its charge kept, either over less than 0.2 eV or, if that minimum is no hop away, by a way no higher than its lowest hop. The film wasn't annealed about it. At +1 it's the ion Cl⁻ at the chosen O's site, or within 2.5 Å of it. At −1, r²SCAN searched for a form that traps two further electrons on metals, of which one lies within 4.2 Å of that site or of the ion. Where there is none, or the level (+1/−1) lies over the conduction edge, it's a shallow donor as far as this search shows, and any such trap is at most metastable. Its starts had the ion at or beside its site, so that form and level are for an ion that has had no time to diffuse away. Parting into a neutral vacancy and a distant ion is often lower, and is estimated apart, where both were calculated. That adds the vacancy's formation energy to that of the added ion that is its cell's lowest in r²SCAN, with no interaction or barrier. Charge 0 wasn't searched, since all three traps of one electron that we tested gave it to the band in a larger cell. A hop moves the defect by over 1.5 Å, or changes which anions are bonded to each other. It keeps its charge all the way, and in r²SCAN has a barrier back of at least 0.15 eV. Ways on which the charge leaves for a band weren't aimed at, and don't count. A move of under 2.5 Å counts only if the ion both loses a metal and gains one. Changing places with an O was hardly searched. A hop may only cross the void that it's in, and leaving that can take several times as much, so the lowest doesn't show how mobile it is. Its hops were aimed at places between the film's atoms. Most leave its own site vacant, though an O may move in. Those by way of a second vacancy, which may be far lower, weren't searched. A hop's barrier is r²SCAN's highest saddle over the start, with no zero-point energy or correction for images. Where it has several, those within 0.1 eV of that one were tested too, and some lower ones, as where its prefactor is large. Its rate adds the waiting time over any of them that lengthens the wait by a quarter or more in some method. An untested one may still be the slowest. A rate is along that one way, and counts no time in any minimum but the start. A hop's end may fall further. A single hop may be undone, so these aren't the activation energies of diffusion. Climbing-image nudged elastic bands (NEBs) ran towards the likeliest neighbouring minima. A saddle was sought at each hump, and any that converged was relaxed down both sides, until saddles, or NEBs with no hump, joined the two ends, or a few rounds had run. The lowest hops found are given, with each sort of end in turn. Rates are from harmonic transition-state theory with quantum modes and no thermal expansion, times Skodje and Truhlar's tunnelling factor for a parabolic barrier. A prefactor is one saddle's rate divided by exp(−barrier/kT), so it includes the zero-point energy, which the barrier leaves out. Every method's rate has r²SCAN's prefactor, in which any other mode within 15 cm⁻¹ of zero counts as 15. The modes are the whole cell's, at the lower cutoff. Structures and charges are r²SCAN's. A way that was still unjoined after a few rounds of NEBs was dropped, unless those put it under every joined hop, in which case more were run. In, Ga and Zn count as bonded to O, F or N within 2.65, 2.35 and 2.5 Å, and to Cl within 0.35 more. Two anions are bonded within 2.1 Å, or 2.3 with Cl. A metal's count of O leaves out an added O₂. Its bond to O is broken or made if it passes that length by 0.15 Å on both sides.", "film's_making": "The film is modelled by 8 cubic, periodic and stoichiometric cells of 180 atoms, with no surface and no hydrogen of their own. A learned potential cooled each from a melt, at 10 K/ps from 1,900 to 700 K, at no pressure. r²SCAN relaxed the cells to zero pressure, though a cube keeps a shear stress of about 1 GPa, and aged them: it put a vacancy (neutral, and +2) or a proton at each O, or a hydride beside each metal atom, relaxed, undid that and relaxed again, and kept any form that was over 0.04 eV lower with no O–O or metal–metal bond. A wider search can still find lower ones. A sputtered or ALD film isn't made so, and its structure may differ.", "known_errors": "At 14 sites of seven such defects in two compositions, r²SCAN's search was repeated with about twice the starts and paths. Two, of F and Cl in an O's place, found lower starts and hadn't ended. Of the others' 14 lowest barriers, eight stayed within 0.05 eV, and six fell, by 3 to 23%, so a lower hop is often missed. Converged again in cells four times as large, in r²SCAN at the lower cutoff, 13 barriers moved by 0.06 eV (root mean square; 4% of their mean), and one of them by about 20%. Another, which moves 26 atoms, didn't converge there. At the same structures, 94 r²SCAN barriers, none of them O₂'s, differed in VASP by 0.05 eV (root mean square; 4% of their mean), and the oxide ion's by 9%. Against the RPA at the same structures, 131 barriers of F, Cl, N₂ and the oxide ion differed by 8% in r²SCAN, 4% in HSE06, 5% in DD-PBE0 and 14% in HISS (root mean squares, over their mean of 1.3 eV). These defects' prefactors weren't tested, and nor was the harmonic approximation.", "lab_check": "We know of no measured barrier or rate that is surely this defect's, so these values are unchecked.", "cell": {"atoms": "In48 Ga24 O108", "side_Å": 13.25, "film's_density_g/cm³": 6.44}, "site": "cell 1, site 134 (In3Ga), an O that was chosen at random, apart from its cell's others", "charges": [{"charge": "+1", "start": {"it_is": "a chloride ion", "its_anions": [{"atom": "Cl", "its_metals_(and_how_many_O_each_has)": "Ga at 2.34 Å (4 O), In at 2.66 Å (5 O)", "Bader_charge_e": -0.67}]}, "search": "40 relaxations at neighbouring places, 54 NEBs and 54 saddles, some of which may be the same", "hops": [{"hop": "Cl shifts within its site", "its_move_Å": 2.08, "its_metals": {"kept": "none", "lost": "InGa", "gained": "In2Ga"}, "from_its_site_at_the_start_and_the_end_Å": [1.7, 0.9], "an_O_ends_within_1_Å_of_where_it_was": true, "saddles_on_the_way": 3, "at_the_highest": "a rearrangement on the way", "film's_change": {"furthest_move": "O by 2.44 Å", "move_over_0.5_Å": "4 O, 1 Cl, 1 Ga and 2 In", "bonds_broken": "4 In–O and 2 Ga–O", "bonds_made": "3 In–O and 2 Ga–O"}, "saddle": {"its_unstable_mode_moves_most": "O", "its_anions": [{"atom": "Cl", "its_metals_(and_how_many_O_each_has)": "Ga at 2.44 Å (4 O), In at 2.51 Å (5 O), In at 2.76 Å (5 O), In at 2.77 Å (5 O)", "Bader_charge_e": -0.67}], "moving_O's_metals": "Ga at 1.90 Å (4 O), In at 2.11 Å (5 O), In at 2.13 Å (5 O)", "atoms_within_3.5_Å_of_the_moving_O_xyz": "O 0.00 0.00 0.00; Ga 1.58 0.46 0.94; In -0.22 -1.05 -1.82; In -2.03 0.51 0.36; Ga 0.78 2.06 -1.43; Cl 2.35 -1.05 -0.81; O -2.18 0.15 -1.66; O 1.75 2.18 0.15; O -1.29 2.15 1.31; O 0.98 0.40 2.64; O 0.35 0.78 -2.72; O -2.36 -1.50 0.91; O 0.31 -2.92 -0.55; Ga -0.93 -2.76 0.82", "imaginary_wavenumber_cm⁻¹": 90}, "end": {"it_is": "a chloride ion", "its_anions": [{"atom": "Cl", "its_metals_(and_how_many_O_each_has)": "Ga at 2.35 Å (4 O), In at 2.44 Å (5 O), In at 2.78 Å (5 O)", "Bader_charge_e": -0.65}]}, "end_over_the_start_eV": {"r²SCAN": 0.84, "HSE06": 0.8, "DD-PBE0": 0.8, "HISS": 0.78, "HSE06, relaxed": 0.81}, "barrier_eV": {"r²SCAN": 1.0, "HSE06": 0.95, "DD-PBE0": 0.95, "HISS": 0.9, "HSE06, relaxed": 0.96}, "barrier's_range_across_methods": {"eV": 0.11, "percent_of_their_mean": 11}, "zero-point_change_eV": -0.01, "other_saddles_that_slow_it": [{"over_r²SCAN's_highest_eV": {"r²SCAN": -0.04, "HSE06": 0.0, "DD-PBE0": 0.0, "HISS": 0.08}, "imaginary_wavenumber_cm⁻¹": 90, "zero-point_change_eV": -0.02, "prefactor_THz": {"100 °C": 3.5, "250 °C": 3.4, "400 °C": 3.4}}, {"over_r²SCAN's_highest_eV": {"r²SCAN": -0.05, "HSE06": -0.04, "DD-PBE0": -0.04, "HISS": -0.02}, "imaginary_wavenumber_cm⁻¹": 60, "zero-point_change_eV": -0.02, "prefactor_THz": {"100 °C": 7.7, "250 °C": 8.0, "400 °C": 8.1}}], "rates": {"100 °C": {"prefactor_THz": 5.6, "log10_of_the_rate_per_second": {"r²SCAN": -1.0, "HSE06": -0.5, "DD-PBE0": -0.5, "HISS": -0.6, "HSE06, relaxed": -0.6}, "range_in_decades": 0.5}, "250 °C": {"prefactor_THz": 5.9, "log10_of_the_rate_per_second": {"r²SCAN": 2.8, "HSE06": 3.1, "DD-PBE0": 3.1, "HISS": 3.1, "HSE06, relaxed": 3.1}, "range_in_decades": 0.3}, "400 °C": {"prefactor_THz": 6.0, "log10_of_the_rate_per_second": {"r²SCAN": 4.9, "HSE06": 5.2, "DD-PBE0": 5.2, "HISS": 5.2, "HSE06, relaxed": 5.1}, "range_in_decades": 0.3}}, "notes": ["Its rates count the other saddles given too, while the barrier and the prefactor beside them are those of r²SCAN's highest alone. A height over it is from single points at both saddles, as the search left them, with spin tested only at a narrow gap. Relaxed HSE06 takes HSE06's."]}], "barriers_of_the_other_hops_that_were_found,_in_r²SCAN_at_the_lower_cutoff_eV": [1.28, 1.94], "notes": ["While its hops were searched, it settled 0.69 eV under the first search's lowest form, in r²SCAN, and they start from there.", "r²SCAN's search also met a minimum 0.64 eV under the start, with the defect 6.2 Å away and 17 of the atoms moved by over 0.5 Å. That may be a gain of the film's own."]}], "note_on_the_runs": "A run of rough relaxations has up to four, with the time of all and the steps of the longest.", "run_times": ["rough r²SCAN relaxations of a search, in our DFT code, 11 runs (180 atoms): 459 to 2,003 s each on 4 vCPUs (AMD EPYC, AMD EPYC 9755, Intel Xeon).", "rough r²SCAN bands, with their saddles and descents, in our DFT code, 54 runs (180 atoms): 227 to 10,416 s each on 4 vCPUs (AMD EPYC, AMD EPYC 9755, Intel Xeon).", "r²SCAN saddle search and single point, in our DFT code (180 atoms): 450 s on 8 vCPUs (AMD EPYC 9755).", "single points in HSE06, DD-PBE0, HISS, with the search for lower states, in our DFT code, 2 runs (180 atoms): 68 to 88 s each on one H100.", "HSE06 saddle search and single point, in our DFT code (180 atoms): 34 s on one H100.", "r²SCAN relaxation and single point, in our DFT code (180 atoms): 443 s on 8 vCPUs (AMD EPYC 9755).", "HSE06 relaxation and single point, in our DFT code (180 atoms): 27 s on one H100.", "the whole cell's rough r²SCAN force constants, by finite differences, in our DFT code, 4 runs (180 atoms): 199 to 245 s each on one H100.", "single points in r²SCAN, HSE06, DD-PBE0, HISS, with the search for lower states, in our DFT code, 3 runs (180 atoms): 42 to 43 s each on one H100."]}